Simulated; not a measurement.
{"property": "nucleation of a metal on a surface: a small cluster, flat against heaped", "metal": "Bi", "atoms": 2, "substrate": "β-Si₃N₄(10-10) with 4.5 NH₂ and 4.5 NH per nm²", "series": ["Bi clusters on β-Si₃N₄(10-10) with 4.5 NH₂ and 4.5 NH per nm², by the number of atoms", "Clusters of 2 atoms on β-Si₃N₄(10-10) with 4.5 NH₂ and 4.5 NH per nm², by the metal", "Clusters of 2 Bi atoms, by the substrate"], "slab": "The slab was cut from the bulk crystal, with six planes of Si. Its lowest layers are held at the bulk's places, and their cut bonds are capped with H. Its top was annealed with the learned potential PET-MAD-S 1.6, and r²SCAN+rVV10 then chose among several forms. Its cell has 120 atoms.", "method": "Plane-wave PAW DFT, with a dipole correction, a 2×2 k-mesh and 0.03 eV of Gaussian smearing, from which the energies are extrapolated to none. r²SCAN+rVV10 (cutoff 510 eV) chose the structures. PBEsol (510 eV) and rev-vdW-DF2 (510 eV) relaxed those again wherever they give a value, with no wider search. All are on r²SCAN+rVV10's lattice. HSE06+D3(BJ) (510 eV) gives single points on r²SCAN+rVV10's structures. In the DFT code each final energy had a search for lower electronic states with collinear spins, which doesn't try every magnetic order. There is no spin–orbit, zero-point or thermal term, and no vibrations were calculated. The free atom is in each method's lowest state, which needn't be the real atom's.", "search": "The learned potentials PET-MAD-S v1.6.0 and PET-OMat-S v1.0.0 (with D3) and a third one relaxed 350 random, grown and altered starts, and any that split or came within 4.3 Å of its periodic image was dropped. r²SCAN+rVV10 at 450 eV on a 1×1 k-mesh shifted off Γ began to relax 16 of their low structures, and went on with 11, of which 3 had the full settings. A potential also chose some of the relaxations' steps, but every structure here ends on DFT's own forces (at most 0.06 eV/Å, or 0.08 in the other relaxed methods).", "definitions": "A cluster is heaped if an atom sits on top of others, or stands over 1.2 Å above one and clearly further from the slab, so an upright one counts. Any other is called flat, and can be tilted, puckered or even three-dimensional. Either may be a saddle. One under which a bond of the slab has parted counts apart, as reacted. Reactions, alloying and defects weren't searched for. But for their difference, the energies are of the lower of flat and heaped, and a positive binding is a gain.", "known_errors": "This method missed our own marks against measurements. In r²SCAN+rVV10, dimers' binding on metals had a median error of 47% (0.09 eV; always guessing the measured median gives 34%), too strong in 6 of 14, with the right sign in 10 of 11 changes over 0.1 eV. Lone atoms' binding, nearly all on metals, had a median error of 26% (0.53 eV; always guessing the measured median gives 15%), too strong in 21 of 26, with the right sign in 48 of 62 changes over 0.1 eV. Whether the flat cluster of six is the lower gave the observed wetting in 50 of 59 pairs, and wrongly said 'wets' in 9 and 'does not wet' in 0, while guessing that metals alone are wetted gets 50. No nitride, silica or passivated face was among these. A search of twice the effort from another seed, on 25 random pairs of this sort, ended over 0.1 eV lower for 8 of 129 structures and as much higher for 1 (by at most 1.2 eV, or 11% of that one's binding against free atoms). It found 6 forms that the first hadn't, and missed 3. With a denser mesh (and a metal one layer thicker) or a wider sheet, the binding per atom of 12 clusters of four against free atoms moved by at most 0.09 eV (2%). Heaped less flat moved by at most 0.11 eV (10% of its mean size), but for one case whose new search missed the lowest heap, by 2.0 eV.", "doubts": ["Some of these results are doubtful; see the notes after them."], "energies_eV": {"binding per atom, against lone adatoms": {"r²SCAN+rVV10": 1.19, "PBEsol": 1.66, "rev-vdW-DF2": 1.5, "HSE06+D3(BJ)": 1.24}, "binding of the last atom, against a lone adatom": {"r²SCAN+rVV10": 2.37, "PBEsol": 3.32, "rev-vdW-DF2": 3.01, "HSE06+D3(BJ)": 2.48}, "binding per atom, against free atoms": {"r²SCAN+rVV10": 1.51, "PBEsol": 1.81, "rev-vdW-DF2": 1.84, "HSE06+D3(BJ)": 1.75}}, "agreement_on_the_sign": {"binding per atom, against lone adatoms": "all 4 methods agree"}, "forms_not_found": {"heaped": "Of the heaped structures that r²SCAN+rVV10 followed, 8 became flat."}, "structures_in_r²SCAN+rVV10": {"surface_cell_ang": [[11.56, 0.0], [-1.57, 11.45]], "flat": {"shape": "a line", "raised_atoms": 0, "distances_between_neighbours_ang": [2.69], "each_atom's_nearest_in_the_slab_ang": ["N 2.60, H 2.97", "H 2.99, H 3.01, H 3.27, H 3.31"], "heights_over_the_clean_slab's_highest_atom_but_H_ang": [1.1, 1.47], "largest_move_of_a_slab_atom_but_H_ang": 0.31, "bader_charge_e": -0.03, "atoms'_Hirshfeld_moments_muB": [0.2, -0.2], "moment_of_the_cell_muB": 0.0, "highest_filled_and_lowest_empty_level_on_the_mesh_from_the_vacuum_eV": [-4.57, -3.18], "binding_within_the_cluster_lifted_off_and_frozen_eV": 2.24, "binding_of_that_frozen_cluster_to_the_slab_eV": 0.78, "distance_to_its_periodic_image_ang": 9.1, "atoms_from_its_middle_ang": ["Bi 0.57 -1.20 -0.19", "Bi -0.57 1.20 0.19"], "nearest_slab_atoms_ang": ["N -1.15 -2.84 -1.24", "H -0.82 -3.73 -0.88", "H 0.23 0.54 -2.61", "H -2.80 -0.59 -0.77", "H -2.07 -2.56 -0.89", "H 1.33 -4.13 -0.78", "H 1.26 3.67 -0.93", "H -1.87 2.36 -2.63", "H 2.67 -1.55 -2.72"]}}, "states_in_HSE06+D3(BJ)": {"flat": {"moment_of_the_cell_muB": 0.0, "highest_filled_and_lowest_empty_level_on_the_mesh_from_the_vacuum_eV": [-4.8, -2.95]}, "clean slab": {"band_edges_from_the_vacuum_on_a_2x2_mesh_through_Gamma_eV": [-5.44, -0.76]}}, "lone_adatom": {"binding_against_the_free_atom_eV": {"r²SCAN+rVV10": 0.32, "PBEsol": 0.15, "rev-vdW-DF2": 0.34, "HSE06+D3(BJ)": 0.5}, "in_r²SCAN+rVV10": {"each_atom's_nearest_in_the_slab_ang": ["H 3.07, H 3.14, H 3.39, H 3.45"], "heights_over_the_clean_slab's_highest_atom_but_H_ang": [1.25], "largest_move_of_a_slab_atom_but_H_ang": 0.01, "bader_charge_e": 0.03, "atoms'_Hirshfeld_moments_muB": [2.7], "moment_of_the_cell_muB": 3.0, "highest_filled_and_lowest_empty_level_on_the_mesh_from_the_vacuum_eV": [-4.88, -2.83]}}, "free_atom's_unpaired_electrons": {"r²SCAN+rVV10": 3.0, "PBEsol": 3.0, "rev-vdW-DF2": 3.0, "HSE06+D3(BJ)": 3.0}, "clean_slab_in_r²SCAN+rVV10": {"band_edges_from_the_vacuum_on_a_2x2_mesh_through_Gamma_eV": [-4.8, -0.71]}, "notes_on_the_results": {"doubts": ["Under the flat cluster, a slab atom over 4.5 Å away moved by 1.4 Å, so its energy may include a change of the surface itself."]}, "run_times": ["relaxations with a learned potential, and not DFT, 6 runs (121 to 122 atoms): 1 to 28 s each on one shared H100.", "search for a cluster's structures on the learned potential PET-MAD-S v1.6.0, 2 runs (121 to 122 atoms): 535 to 888 s each on 8 vCPUs (AMD EPYC).", "search for a cluster's structures on the learned potential PET-OMat-S v1.0.0, 2 runs (121 to 122 atoms): 483 to 1,435 s each on 8 vCPUs (AMD EPYC, Intel Xeon).", "r²SCAN+rVV10 points of a first look at a cluster, in the DFT code, 9 runs (121 to 122 atoms): 13 to 15 s each on one H100.", "r²SCAN+rVV10 points of a first look at a cluster (first steps chosen on PET-MAD-S v1.6.0, corrected to them), in the DFT code, 6 runs (121 to 122 atoms): 22 to 34 s each on one H100.", "r²SCAN+rVV10 points of a first look at a cluster (first steps chosen on PET-OMat-S v1.0.0, corrected to them), in the DFT code, 9 runs (121 to 122 atoms): 20 to 28 s each on one H100.", "r²SCAN+rVV10 points that relax a cluster (first steps chosen on PET-OMat-S v1.0.0, corrected to them), in the DFT code, 5 runs (121 to 122 atoms): 24 to 46 s each on one H100.", "r²SCAN+rVV10 points that relax a cluster (first steps chosen on PET-MAD-S v1.6.0, corrected to them), in the DFT code, 4 runs (122 atoms): 16 to 40 s each on one H100.", "r²SCAN+rVV10 points that relax a cluster, in the DFT code, 4 runs (121 to 122 atoms): 14 to 24 s each on one H100.", "r²SCAN+rVV10 points that relax a cluster, with the search for lower states (first steps chosen on PET-MAD-S v1.6.0, corrected to them), in the DFT code (122 atoms): 43 s on one H100.", "r²SCAN+rVV10 points that relax a cluster, with the search for lower states, in the DFT code, 3 runs (121 to 122 atoms): 31 to 94 s each on one H100.", "PBEsol points that relax a cluster, with the search for lower states (first steps chosen on PET-MAD-S v1.6.0, corrected to them), in the DFT code (122 atoms): 47 s on one H100.", "rev-vdW-DF2 points that relax a cluster, with the search for lower states (first steps chosen on PET-MAD-S v1.6.0, corrected to them), in the DFT code (122 atoms): 36 s on one H100.", "HSE06+D3(BJ) single point of a cluster on its slab, with the search for lower states, in the DFT code, 2 runs (121 to 122 atoms): 47 to 69 s each on one H100.", "r²SCAN+rVV10 single points of a cluster lifted off its slab, with the search for lower states, in the DFT code (2 atoms): 12 s on one H100.", "r²SCAN+rVV10 relaxation of a clean slab (120 atoms): 208 s on 16 vCPUs (Intel Xeon).", "test of whether clusters break a slab's bonds, on the learned potential PET-MAD-S v1.6.0 (124 atoms): 291 s on 4 vCPUs (AMD EPYC).", "test of whether clusters break a slab's bonds, on the learned potential PET-OMat-S v1.0.0 (124 atoms): 222 s on 4 vCPUs (Intel Xeon).", "drawing of a cluster's random starts, 14 runs (121 to 126 atoms): 2 to 4 s each on 4 vCPUs (AMD EPYC, Intel Xeon).", "PBEsol relaxation of a clean slab, 2 runs (120 atoms): 81 to 234 s each on 16 vCPUs (Intel Xeon).", "PBEsol points that relax a cluster, with the search for lower states, in the DFT code (121 atoms): 19 s on one H100.", "rev-vdW-DF2 relaxation of a clean slab, 2 runs (120 atoms): 147 to 148 s each on 16 vCPUs (AMD EPYC, Intel Xeon).", "rev-vdW-DF2 points that relax a cluster, with the search for lower states, in the DFT code (121 atoms): 23 s on one H100.", "r²SCAN+rVV10 single point of a clean slab, with the search for lower states, in the DFT code (120 atoms): 169 s on 16 vCPUs (Intel Xeon).", "r²SCAN+rVV10 states of a free atom in the DFT code (1 atoms): 66 s on 8 vCPUs (AMD EPYC).", "r²SCAN+rVV10 single point of a clean slab, for its band edges, in the DFT code (120 atoms): 8 s on one H200.", "PBEsol single point of a clean slab, with the search for lower states, in the DFT code (120 atoms): 57 s on 16 vCPUs (AMD EPYC).", "PBEsol states of a free atom in the DFT code (1 atoms): 16 s on 8 vCPUs (AMD EPYC).", "rev-vdW-DF2 single point of a clean slab, with the search for lower states, in the DFT code (120 atoms): 72 s on 16 vCPUs (AMD EPYC).", "rev-vdW-DF2 states of a free atom in the DFT code (1 atoms): 38 s on 8 vCPUs (AMD EPYC).", "HSE06+D3(BJ) single point of a clean slab, with the search for lower states, in the DFT code (120 atoms): 41 s on one H200.", "HSE06+D3(BJ) states of a free atom in the DFT code (1 atoms): 33 s on 8 vCPUs (AMD EPYC).", "HSE06+D3(BJ) single point of a clean slab, for its band edges, in the DFT code (120 atoms): 10 s on one H200."]}